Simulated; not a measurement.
{"formula": "LaGaPoO6", "space_group": "P-31c", "property": "effective masses", "method": {"name": "r²SCAN without spin–orbit coupling or phonons, as the bare bands' conductivity masses, averaged over each edge's carriers at 300 K", "program": "The DFT code and BoltzTraP2 26.3.1"}, "notes": ["A carrier's mass is the harmonic mean over directions.", "The distance to the next band is the least at one k-point, among the states within 0.1 eV of the edge.", "Spin–orbit coupling on its heavy atoms can change the masses markedly.", "Coordinates of k are in the reciprocal axes of the conventional cell.", "The remaining notes are on the crystal's structure and ground state.", "Nearly all the compounds of Po from which the hull is built are copies of like elements' compounds, so a missing competing phase is likelier than usual."], "caution": "Some of these results are doubtful; see the notes after them.", "values": {"electron_mass_mₑ": 0.85, "electron_masses_by_direction_mₑ": {"in the ab plane": 0.74, "along c": 1.2}, "electron_density_of_states_mass_mₑ": 0.8, "effective_density_of_conduction_states_at_300_K_per_cm3": 1.8e+19, "conduction_bottom_at": "Γ", "distance_to_the_next_conduction_band_eV": 0.21, "hole_mass_mₑ": 3.4, "hole_masses_by_direction_mₑ": {"in the ab plane": 3.2, "along c": 3.7}, "hole_density_of_states_mass_mₑ": 10, "effective_density_of_valence_states_at_300_K_per_cm3": 8.5e+20, "valence_top_at": "near k = (0.14, 0.14, 0.25)", "distance_to_the_next_valence_band_eV": 0.0}, "structure": {"cell": {"a": 5.277, "c": 10.53}, "sites": [["La", "2b", 0, 0, 0], ["Ga", "2c", "1/3", "2/3", 0.25], ["Po", "2d", "2/3", "1/3", 0.25], ["O", "12i", 0.0072, 0.3729, 0.1429]], "relaxed_in": "r²SCAN", "starting_structure": "a guess, made by putting other elements into another crystal's structure, with its cell estimated from like compounds, by learned potentials and a fit to DFT's volumes"}, "ground_state": {"method": "r²SCAN", "program": "dft", "energy_above_hull_meV_per_atom": 32, "magnetic_order": "none"}, "notes_on_the_results": {"notes": ["HSE06 puts the valence top near k = (0.25, 0, 0), so the holes' masses may differ from these.", "The remaining notes are on the crystal's structure and ground state.", "Spin–orbit coupling narrows the gap in r²SCAN little, if at all. In our tests on such compounds of Pb, Bi or Po, that gap was typically 20 to 30% narrower than HSE06's, which may itself be too wide."], "on_the_method": {"known_error": "We have no test on bands as narrow as its holes', whose masses depend strongly on the functional, and whose real carriers often hop as small polarons, while in our tests the electrons' masses of 12 semiconductors were 8% off HSE06's."}}, "run_times": {"this_property": ["r²SCAN single point with band energies, 3 runs (18 atoms, 48 k-points): from 16 s (bands at 1 k-point) to 32 s (bands at 29 k-points) on 4 vCPUs (Intel Xeon), summing to 71 s.", "r²SCAN single point with band energies, 4 runs (18 atoms, 48 k-points): from 32 s (bands at 217 k-points) to 45 s (bands at 320 k-points) on 16 vCPUs (Intel Xeon), summing to 2.5 min.", "BoltzTraP2, band interpolation and Boltzmann transport (18 atoms, 11 bands, 466 irreducible k-points): 21 s on 4 vCPUs (AMD EPYC).", "Together these used 47 vCPU-minutes."]}}